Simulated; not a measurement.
{"formula": "BaAu2GeS4", "space_group": "C222_1", "property": "band gap", "method": {"name": "HSE06, without phonons or spin–orbit coupling, but for the values that name the coupling", "program": "dft", "known_error": "In our tests on 150 semiconductors to which it gave 1 to 4 eV, HSE06 missed the measured gap by 0.3 eV on average, and was up to about 1 eV too narrow in ionic ones."}, "notes": ["The change that spin–orbit coupling makes to the gap is from HSE06 made self-consistent with it.", "In our tests on 16 gaps under 4 eV, HSE06 with the coupling was 0.2 eV narrower than measured on average, and it can be 1 eV narrower in an ionic crystal.", "Coordinates of k are in the reciprocal axes of the conventional cell."], "structure": {"cell": {"a": 6.471, "b": 11.122, "c": 11.096}, "sites": [["Ba", "4b", 0, 0.2272, 0.25], ["Au", "8c", 0.0207, 0.0925, 0.5932], ["Ge", "4a", 0.4791, 0, 0], ["S", "8c", 0.1806, 0.335, 1], ["S", "8c", 0.2167, 0.4903, 0.3324]], "relaxed_in": "r²SCAN", "starting_structure": "a guess, made by putting other elements into another crystal's structure, and relaxing or resizing it with learned potentials"}, "values": {"band_gap_eV": 1.75, "gap_type": "indirect", "valence_top_at": "zone-boundary point k = (0, 1, 0)", "conduction_bottom_at": "Γ", "least_direct_gap_eV": 2.0, "least_direct_gap_at": "zone-boundary point k = (0, 1, 0)", "band_gap_with_spin_orbit_eV": 1.66, "least_direct_gap_with_spin_orbit_eV": 1.92}, "ground_state": {"method": "r²SCAN", "program": "dft", "energy_above_hull_meV_per_atom": 0, "band_gap_eV": 1.26, "band_gap_with_spin_orbit_eV": 1.18, "magnetic_order": "none"}, "run_times": {"this_property": ["HSE06 single point with band energies (16 atoms, 63 k-points, bands at 2 k-points): 41 s on 32 vCPUs (AMD EPYC).", "HSE06 single point (16 atoms, 16 k-points): 28 s on 16 vCPUs (AMD EPYC).", "HSE06+SOC single point (16 atoms, 16 k-points): 2.0 min on 16 vCPUs (AMD EPYC).", "Together these used 62 vCPU-minutes."]}}